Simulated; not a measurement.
{"film": "amorphous In–Al–Zn oxide (In:Al:Zn = 3:1:2)", "defect": "an oxygen vacancy", "series": "Oxygen vacancies in amorphous In–Al–Zn oxide (In:Al:Zn = 3:1:2), from site to site", "method": "Plane-wave PAW DFT in our DFT code, at the one k-point (¼, ¼, ¼) and at the film's own fixed lattice. r²SCAN found the structures, with the middle of a smooth cutoff at 330 eV in the searches and then at 540 eV. HSE06, DD-PBE0 and HISS are single points at those structures, at 510 eV. DD-PBE0 has 1/ε∞ = 0.274 of exact exchange, by the film's calculated ε∞, and HISS is a double range-separated hybrid. An even number of electrons was relaxed without spin, and then tested for a lower magnetic state in r²SCAN, but in the hybrids only at saddles with a narrow gap. \"HSE06, relaxed\" is no single point, but has each structure converged again in HSE06. At each charge DFT relaxed starting structures about the site, and for a full shell that stayed there a learned potential proposed more. The lowest form at the site was taken, which needn't be the lowest in the cell. Where hops were searched, it then settled, step by step, into any lower minimum that it reaches with its electrons kept, either over less than 0.2 eV or, if that minimum is no hop away, by a way no higher than its lowest hop. Values are for the settled form unless they say otherwise. A vacancy lies at that O site of the perfect film which is left over when all O are matched to those by the least movement, so it can move while trapped electrons stay on some of the same metals. An ionised one often settles at another site, and its main level then includes that move. Annealing, which wasn't done, would let an ionised one find lower sites and the glass close up further about it, and so raise its levels. Where no other start held two electrons, some moved metals or an O by 1 to 3 Å to make room for them, and how fast such a form arises is unknown. A hop moves an O or H by over 1.5 Å to another site, or changes what an H is bonded to. It keeps any trapped electrons at every minimum and saddle on its way, and in r²SCAN has a barrier back of at least 0.15 eV. Its barrier is r²SCAN's highest saddle over the start, with no zero-point energy or correction for images. Where it has several, those within 0.1 eV of that one were tested too, and some lower ones, as where its prefactor is large. Its rate adds the waiting time over any of them that lengthens the wait by a quarter or more in some method. An untested one may still be the slowest. A rate is along that one way, and counts no time in any minimum but the start. A hop's end may fall further. A single hop may be undone, so these aren't the activation energies of diffusion. Climbing-image nudged elastic bands (NEBs) ran towards the likeliest neighbouring minima. A saddle was sought at each hump, and any that converged was relaxed down both sides, until saddles, or NEBs with no hump, joined the two ends, or a few rounds had run. The lowest hops found are given, with each sort of end in turn. Rates are from harmonic transition-state theory with quantum modes and no thermal expansion, times Skodje and Truhlar's tunnelling factor for a parabolic barrier. A prefactor is one saddle's rate divided by exp(−barrier/kT), so it includes the zero-point energy, which the barrier leaves out. Every method's rate has r²SCAN's prefactor, in which any other mode within 15 cm⁻¹ of zero counts as 15. The modes are the whole cell's, at the lower cutoff. Structures and charges are r²SCAN's. A metal counts as bonded to O and to H within 2.65 and 2.45 Å for In, 2.35 and 2.2 Å for Al and 2.5 and 2.25 Å for Zn. A bond to O is broken or made if it passes that by 0.15 Å on both sides. Coordinates are in Å from the O, the vacant site, the H or the middle of two H.", "film's_making": "The film is modelled by 6 cubic and periodic cells of 154 atoms, with no surface and no hydrogen of their own. They're fully oxidised (In at +3, Al at +3, Zn at +2), so no cation dopes them, and they have no carriers. A learned potential cooled each from a melt, at 30 K/ps from 1,900 to 700 K, at no pressure. Its cations began mixed at random, and cells so small can't show whether they would separate. r²SCAN relaxed the cells to zero pressure, though a cube keeps a shear stress, mostly of 1 to 2 GPa, and aged them: it put a vacancy (neutral, and +2) or a proton at each O, or a hydride beside each metal atom, relaxed, undid that and relaxed again, and kept forms that were over 0.04 eV lower with no O–O or metal–metal bond. A wider search can still find lower ones. A sputtered or ALD film isn't made so, and its structure may differ.", "known_errors": "A random sample of defects was repeated, across some tens of amorphous oxides of In or Sn with various other cations. At the same structures, 55 r²SCAN barriers differed in VASP by 0.04 eV (root mean square; 5% of their mean). Against the RPA at the same structures, 227 barriers differed by 14% of their mean in r²SCAN, 8% in HSE06, 7% in DD-PBE0 and 18% in HISS (root mean squares). On average r²SCAN's were 7% lower, and HISS's 7% higher. The following tests are of the same methods in amorphous In–Ga–Zn oxides, and not in this film. At 34 sites r²SCAN's search was repeated with twice the effort and another seed. Of their 50 lowest barriers, 37 stayed within 0.05 eV. The rest moved by a median of 24%, and three several-fold, mostly as the defect began in another form. At the full cutoff and with opposite finite differences, 12 hops' r²SCAN prefactors moved by 0.08 of a decade (root mean square; 20%), but the harmonic approximation itself wasn't tested. Converged again in cells eight times as large, in r²SCAN at the lower cutoff, 61 barriers moved by 0.10 eV (root mean square; 12% of their mean), and most where the defect rearranges the film widely. Nine more had saddles whose filled level lay over r²SCAN's conduction edge or within 0.3 eV of it, and at least four of those ionised. Even with their electrons kept at the defect, the nine fell by 25% on average (17% in HSE06 at those structures), and two by over 75%. ", "lab_check": "Nothing that this method gives for defects in this film has been checked against measurements. Against six measured amorphous oxides with Sn or Mg, HSE06's gaps were on average 31% too narrow, and HISS's and DD-PBE0's 12 and 15% off (root mean squares). What follows is of the same method in oxides of In, Ga and Zn alone. We found no measured barrier or rate that is known to be this defect's, so these values are unchecked. Models of films' anneals and transistors' drift that were built on like calculations have missed their tests against measurements.", "cell": {"atoms": "In33 Al11 Zn22 O88", "side_Å": 12.48, "film's_density_g/cm³": 5.88}, "site": "cell 1, site 117 (In3Zn), an O that was chosen at random, apart from its cell's others", "charges": [{"charge": "+2", "start": {"vacant_O_site_in_the_perfect_film,_which_isn't_the_chosen_one": {"its_metals_(and_how_many_O_each_has)": "Zn at 1.98 Å (4 O), Zn at 2.02 Å (5 O), In at 2.13 Å (5 O), In at 2.39 Å (5 O)", "Bader_charge_e": -1.29, "electron's_potential_energy_over_the_mean_at_O_eV": 0.34}}, "search": "12 relaxations at neighbouring places, 17 NEBs and 13 saddles", "hops": [{"hop": "the vacancy moves", "saddles_on_the_way": 1, "film's_change": {"furthest_move": "O by 2.17 Å", "move_over_0.5_Å": "8 O, 4 Zn and 1 Al", "bonds_broken": "4 In–O, 2 Al–O and 5 Zn–O", "bonds_made": "6 In–O, 1 Al–O and 4 Zn–O"}, "saddle": {"its_unstable_mode_moves_most": "O", "moving_O's_metals": "Al at 2.00 Å (5 O), In at 2.17 Å (6 O), In at 2.19 Å (5 O), Al at 2.22 Å (5 O)", "atoms_within_3.5_Å_of_the_moving_O_xyz": "O 0.00 0.00 0.00; Al -1.10 -1.06 -1.30; In 1.88 -0.52 -0.94; In -1.42 1.66 -0.15; Al 0.88 0.75 1.89; O -2.44 -0.03 -0.70; O 2.27 -0.34 1.26; O -0.40 2.10 1.62; O 0.46 -1.43 -2.22; O 1.70 1.42 -1.88; O 0.06 -0.21 3.12; O -1.33 -2.76 -0.75; Zn 1.81 -2.27 1.60; O 2.07 -2.63 -0.28; O -0.09 -2.88 1.75", "imaginary_wavenumber_cm⁻¹": 64}, "end": {"metals_about_the_emptied_site": "In2AlZn"}, "end_over_the_start_eV": {"r²SCAN": 0.17, "HSE06": 0.31, "DD-PBE0": 0.33, "HISS": 0.47, "HSE06, relaxed": 0.3}, "barrier_eV": {"r²SCAN": 0.69, "HSE06": 0.71, "DD-PBE0": 0.72, "HISS": 0.77, "HSE06, relaxed": 0.71}, "barrier's_range_across_methods": {"eV": 0.08, "percent_of_their_mean": 11}, "zero-point_change_eV": -0.03, "rates": {"100 °C": {"prefactor_THz": 25.0, "log10_of_the_rate_per_second": {"r²SCAN": 4.1, "HSE06": 3.8, "DD-PBE0": 3.6, "HISS": 3.0, "HSE06, relaxed": 3.8}, "range_in_decades": 1.1}, "250 °C": {"prefactor_THz": 22.0, "log10_of_the_rate_per_second": {"r²SCAN": 6.7, "HSE06": 6.5, "DD-PBE0": 6.4, "HISS": 5.9, "HSE06, relaxed": 6.5}, "range_in_decades": 0.8}, "400 °C": {"prefactor_THz": 21.0, "log10_of_the_rate_per_second": {"r²SCAN": 8.1, "HSE06": 8.0, "DD-PBE0": 7.9, "HISS": 7.5, "HSE06, relaxed": 8.0}, "range_in_decades": 0.6}}}, {"hop": "the vacancy moves", "saddles_on_the_way": 2, "film's_change": {"furthest_move": "O by 3.21 Å", "move_over_0.5_Å": "10 O and 7 Zn", "bonds_broken": "7 In–O, 1 Al–O and 7 Zn–O", "bonds_made": "3 In–O and 9 Zn–O"}, "saddle": {"its_unstable_mode_moves_most": "O", "moving_O's_metals": "Zn at 1.86 Å (3 O), Zn at 1.99 Å (5 O), In at 2.29 Å (6 O), In at 2.60 Å (5 O)", "atoms_within_3.5_Å_of_the_moving_O_xyz": "O 0.00 0.00 0.00; Zn -0.92 0.84 -1.38; Zn 1.17 1.33 0.91; In 0.53 -2.04 0.90; O 0.61 -0.51 2.38; In -1.35 0.05 2.22; O -1.72 -1.79 1.12; O -2.78 0.47 -1.35; O 3.00 0.94 0.40; O 0.12 1.63 -2.72; O 0.96 3.10 0.06; In -2.98 -1.52 -0.54", "imaginary_wavenumber_cm⁻¹": 107}, "end": {"metals_about_the_emptied_site": "In2Zn"}, "end_over_the_start_eV": {"r²SCAN": 0.64, "HSE06": 0.68, "DD-PBE0": 0.67, "HISS": 0.61, "HSE06, relaxed": 0.68}, "barrier_eV": {"r²SCAN": 1.23, "HSE06": 1.24, "DD-PBE0": 1.24, "HISS": 1.2, "HSE06, relaxed": 1.24}, "barrier's_range_across_methods": {"eV": 0.04, "percent_of_their_mean": 3}, "zero-point_change_eV": 0.02, "rates": {"100 °C": {"prefactor_THz": 4.2, "log10_of_the_rate_per_second": {"r²SCAN": -4.0, "HSE06": -4.1, "DD-PBE0": -4.1, "HISS": -3.6, "HSE06, relaxed": -4.1}, "range_in_decades": 0.6}, "250 °C": {"prefactor_THz": 4.9, "log10_of_the_rate_per_second": {"r²SCAN": 0.8, "HSE06": 0.7, "DD-PBE0": 0.8, "HISS": 1.1, "HSE06, relaxed": 0.8}, "range_in_decades": 0.4}, "400 °C": {"prefactor_THz": 5.2, "log10_of_the_rate_per_second": {"r²SCAN": 3.5, "HSE06": 3.4, "DD-PBE0": 3.5, "HISS": 3.7, "HSE06, relaxed": 3.4}, "range_in_decades": 0.3}}}, {"hop": "the vacancy moves", "saddles_on_the_way": 2, "film's_change": {"furthest_move": "O by 2.56 Å", "move_over_0.5_Å": "11 O, 3 Zn and 1 In", "bonds_broken": "4 In–O, 2 Al–O and 7 Zn–O", "bonds_made": "2 In–O, 1 Al–O and 6 Zn–O"}, "saddle": {"its_unstable_mode_moves_most": "O", "moving_O's_metals": "Zn at 1.81 Å (3 O), Zn at 2.05 Å (5 O), In at 2.12 Å (5 O)", "atoms_within_3.5_Å_of_the_moving_O_xyz": "O 0.00 0.00 0.00; Zn -1.63 -0.77 -0.20; Zn 0.45 0.40 1.96; In 0.13 2.05 -0.52; O -0.62 1.07 -2.30; Al 0.11 -0.47 -2.68; O 0.12 2.30 1.59; O -1.09 -2.65 0.12; O 2.33 0.00 1.72; O -0.37 -1.31 2.93; O 2.28 2.20 -0.71; O 1.90 -0.30 -2.71; O 0.02 -2.27 -2.63", "imaginary_wavenumber_cm⁻¹": 59}, "end": {"metals_about_the_emptied_site": "InAlZn2"}, "end_over_the_start_eV": {"r²SCAN": 0.87, "HSE06": 0.92, "DD-PBE0": 0.93, "HISS": 0.92, "HSE06, relaxed": 0.92}, "barrier_eV": {"r²SCAN": 1.57, "HSE06": 1.61, "DD-PBE0": 1.62, "HISS": 1.65, "HSE06, relaxed": 1.6}, "barrier's_range_across_methods": {"eV": 0.08, "percent_of_their_mean": 5}, "zero-point_change_eV": 0.02, "rates": {"100 °C": {"prefactor_THz": 2.3, "log10_of_the_rate_per_second": {"r²SCAN": -8.9, "HSE06": -9.4, "DD-PBE0": -9.5, "HISS": -10.0, "HSE06, relaxed": -9.3}, "range_in_decades": 1.1}, "250 °C": {"prefactor_THz": 2.6, "log10_of_the_rate_per_second": {"r²SCAN": -2.8, "HSE06": -3.1, "DD-PBE0": -3.2, "HISS": -3.5, "HSE06, relaxed": -3.0}, "range_in_decades": 0.8}, "400 °C": {"prefactor_THz": 2.7, "log10_of_the_rate_per_second": {"r²SCAN": 0.6, "HSE06": 0.4, "DD-PBE0": 0.3, "HISS": 0.1, "HSE06, relaxed": 0.5}, "range_in_decades": 0.6}}}]}, {"charge": "0", "start": {"vacant_O_site_in_the_perfect_film": {"its_metals_(and_how_many_O_each_has)": "In at 2.10 Å (6 O), In at 2.13 Å (5 O), Zn at 2.13 Å (5 O), In at 2.18 Å (6 O)", "Bader_charge_e": -1.3, "electron's_potential_energy_over_the_mean_at_O_eV": 0.13}, "trapped_electrons": {"of_the_highest_filled_level": "In with 5 O has 16% (and gains 0.52 e), In with 4 O has 14% (and gains 0.43 e)", "closest_of_those_metals": "In–In at 3.08 Å, against 3.46 in the perfect film"}}, "search": "12 relaxations at neighbouring places, 18 NEBs and 15 saddles", "ionising": "It can give electrons to the conduction band. In r²SCAN the lowest such way found has its top 0.07 eV over the start. That is only an upper bound, and has no rate, since the band lies well over its true edge at this k-point.", "hops": "None with a converged saddle and its electrons trapped all the way was found within about 3.5 eV, which doesn't show that there is none.", "notes": ["The search went on past any minimum in which its electrons stayed on the same two metals, or in the same lone pair of a Sn, Sb or Ge, and counted that as its own site."]}], "note_on_the_runs": "A run of rough relaxations has up to four, with the time of all and the steps of the longest.", "run_times": ["rough r²SCAN relaxations of a search, in our DFT code, 6 runs (153 atoms): 291 to 2,192 s each on 4 vCPUs (AMD EPYC, Intel Xeon).", "rough r²SCAN bands, with their saddles and descents, in our DFT code, 35 runs (153 atoms): 165 to 4,725 s each on 4 vCPUs (AMD EPYC, AMD EPYC 9755, Intel Xeon).", "r²SCAN saddle search and single point, in our DFT code, 4 runs (153 atoms): 202 to 313 s each on 8 vCPUs (AMD EPYC 9755).", "single points in HSE06, DD-PBE0, HISS, with the search for lower states, in our DFT code, 6 runs (153 atoms): 35 to 41 s each on one H100.", "HSE06 saddle search and single point, in our DFT code, 3 runs (153 atoms): 26 to 43 s each on one H100.", "r²SCAN relaxation and single point, in our DFT code, 3 runs (153 atoms): 185 to 209 s each on 8 vCPUs (AMD EPYC 9755).", "HSE06 relaxation and single point, in our DFT code, 3 runs (153 atoms): 21 s each on one H100.", "the whole cell's rough r²SCAN force constants, by finite differences, in our DFT code, 4 runs (153 atoms): 142 to 152 s each on one H100."]}